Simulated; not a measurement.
{"material": "Ia-3 Mg₃P₂(110) on Fd-3m CoCr₂O₄(110)", "family": "junctions of semiconductors and insulators", "design": {"substrate": "CoCr2O4", "film": "Mg3P2", "fit": 1}, "method": "One abrupt interface between two stoichiometric slabs in vacuum, at 0 K, with the film strained to the substrate. Indices are on the axes of each space group's standard setting. Each crystal was relaxed beforehand in r²SCAN+rVV10 in VASP. The learned potential PET-MAD ranked its faces and endings, and with D3 chose the arrangement, and but for magnetic metals and some other magnets set the film's thinning and inner displacements and each slab's far face, which DFT holds as they are. r²SCAN+rVV10 in our DFT code (PAW, 480 eV, dipole correction) relaxed up to 6 Å on each side of the interface, and the same atoms of each slab alone, for up to three pairs of endings. The values are those of the pair with the highest work of separation less the cost of its two cuts, which is the potential's less what the bare slabs gain in DFT. Band edges are those of the unstrained bulk crystals in HSE06, plus any spin–orbit shift from r²SCAN in VASP, lined up by the atoms' potentials in each slab's middle, and followed to the interface along any field there.", "check_against_measurements": {"summary": "The valence offsets were compared with published measurements on 103 pairs, whatever face was measured, and the conduction offsets on 40, many of them derived from measured gaps. They were 0.91 and 0.93 eV off (root mean square). Half of the valence offsets were within 0.38 eV, but 19 missed by over 1 eV, and the worst by 3.9 eV. Sorted afterwards, those with a face that is said to be made neutral by a partly filled plane, or with a warning of a field, did no better than predicting no change, and those with a gap of over 6 eV were about 1.2 eV off. The work and the dipole are unchecked. About a fifth of the library was added after this comparison: most of its magnets, ordered alloys and semimetals, every crystal of over 24 atoms, and those with Pr, Nd or a noble gas.", "properties": {"valence offset": {"bar": "missed, with a mean error in a change of 0.92 eV, against a bar of 0.35 and 1.76 for predicting no change", "least_change_taken_as_resolved": "0.95 eV"}, "conduction offset": {"bar": "missed, with a mean error in a change of 0.70 eV, against a bar of 0.35 and 1.42 for predicting no change", "least_change_taken_as_resolved": "0.95 eV"}}}, "known_limit": "Our DFT code often warns that a k-mesh, which is shifted off Γ, lacks the crystal's symmetry. For 107 bulk crystals with that warning, the HSE06 gaps were within 0.1 eV of VASP's. Its effect on the slabs is untested.", "warnings": ["HSE06 can miss a magnet's gap by over 1 eV. It makes those of iron(III)'s and chromium(III)'s oxides too wide, and those of manganese(II)'s compounds too narrow.", "Only those faces of Mg₃P₂ that have small cells were tried, so it may have one of lower energy.", "Nothing tests how far the two crystals would react in time, or whether this interface could be grown. Other faces, endings or oxygen contents can give very different values."], "caution": "Some of these results are doubtful; see the notes after them.", "substrate": {"formula": "CoCr2O4", "space_group": "Fd-3m", "lattice_lengths_A": [8.302, 8.302, 8.302], "face": "(110)", "cells_in_the_ending": 1, "outer_planes_before_relaxing": "CrO₂, Co₂Cr₂O₄ at 1.6 Å, Cr₂O₄ at 3.1 Å (the cut goes through a plane of Cr₂O₄, and leaves it partly filled, with CrO₂)", "on_the_relaxed_bare_face": "each element's outermost atom lies at a depth of 0.0 Å for O, 0.2 Å for Cr and 1.4 Å for Co", "hse06_gap_eV": 3.85, "r2scan_rvv10_gap_without_spin_orbit_coupling_eV": 1.65, "spin_orbit_coupling_included": false, "bare_ionisation_energy_eV": 6.66, "bare_electron_affinity_eV": 2.81}, "film": {"formula": "Mg3P2", "space_group": "Ia-3", "lattice_lengths_A": [11.969, 11.969, 11.969], "face": "(110)", "cells_in_the_ending": 1, "outer_planes_before_relaxing": "Mg₃P₃, Mg₃P at 0.5 Å, Mg₄P₃ at 2.3 Å, Mg₂P at 2.5 Å", "on_the_relaxed_bare_face": "each element's outermost atom lies at a depth of 0.0 Å for P and 0.2 Å for Mg", "note": "The lattice lengths are the unstrained crystal's, and the bare levels the strained film's.", "hse06_gap_eV": 2.23, "r2scan_rvv10_gap_without_spin_orbit_coupling_eV": 1.91, "spin_orbit_coupling_included": false, "bare_ionisation_energy_eV": 5.38, "bare_electron_affinity_eV": 3.15}, "fit": "1 cell of Mg₃P₂(110) on 2 of CoCr₂O₄(110), with [1-11] along [1-1-2], in 97.5 Å² and 296 atoms; the film is strained by −1.9% and −1.9% in the plane and +1.2% along its normal", "values": {"valence_offset_eV": 0.79, "conduction_offset_eV": -0.83, "work_of_separation_J_per_m2": 2.0, "shortest_distance_across_A": 1.98, "interface_dipole_eV": -0.49, "alignment": "straddling (type I), with the lower conduction edge in Mg₃P₂ and the higher valence edge in Mg₃P₂"}, "standard_errors": {"work_of_separation_J_per_m2": 0.05, "valence_offset_eV": 0.05, "conduction_offset_eV": 0.05, "interface_dipole_eV": 0.11}, "definitions": {"valence_offset_eV": "The film's valence edge less the substrate's.", "conduction_offset_eV": "The film's conduction edge less the substrate's.", "work_of_separation_J_per_m2": "The energy to part the interface into two relaxed slabs, with the film still strained.", "shortest_distance_across_A": "The shortest distance between an atom of the substrate and one of the film.", "interface_dipole_eV": "How far joining raises the film's levels against the substrate's, from where a common vacuum level puts them.", "standard_errors": "Rough allowances for tied endings, a field in a slab, charge in r²SCAN's bands or a semimetal's gap on the k-mesh. They aren't statistical, and leave out the method's own error."}, "search": ["the learned potential PET-MAD, with D3's dispersion, relaxed 32 placings of 2 pairs of endings, and has a work of separation of 1.79 J/m² for this one", "CoCr₂O₄ ends, before relaxing and in one cell of its face, in CrO₂, Co₂Cr₂O₄ at 1.6 Å, Cr₂O₄ at 3.1 Å (the cut goes through a plane of Cr₂O₄, and leaves it partly filled, with CrO₂)", "Mg₃P₂ ends, before relaxing and in one cell of its face, in Mg₃P₃, Mg₃P at 0.5 Å, Mg₄P₃ at 2.3 Å, Mg₂P at 2.5 Å", "the potential has no spin, and was given Zn in place of Co and Ga in place of Cr"], "other_endings": ["in the same DFT with Mg₃P₂ ending in Mg₄P₃, Mg₂P at 0.4 Å, Mg₃P₃ at 2.2 Å, Mg₃P at 2.5 Å, which ranks 0.09 J/m² behind: valence offset +0.90 eV, conduction offset −0.72 eV, dipole −0.28 eV and work of separation 1.91 J/m², with a bare ionisation energy of 5.48 eV for Mg₃P₂ and Mg–O nearest across (its joined cell's furthest atom, of Mg, moved 0.93 Å; less sure, for states deep in a bare slab's gap and an unsettled relaxation)", "another pair of endings ties with the first, in this ranking or in the potential's alone, so its values could have come first"], "bonding": "shortest distance across 1.98 Å (Mg–O, the film's atom first); contacts within 1.17 times their covalent radii and 0.7 Å of both atoms' shortest: Mg–O 8.2 per nm² at 1.98–2.27 Å, P–Co 2.1 per nm² at 2.38–2.49 Å, P–Cr 5.1 per nm² at 2.49–2.82 Å, Mg–Cr 3.1 per nm² at 2.72–2.87 Å", "magnetism": ["bulk CoCr₂O₄ is ferrimagnetic, with 2.6 µB on Co (opposed) and 2.8 µB on Cr and 3.0 µB for each formula unit, which came lowest from 7 collinear starts in VASP's r²SCAN before it was relaxed, by 5 meV for each magnetic atom; longer and non-collinear orders weren't tried, and the real crystal's may differ", "in our DFT code's spheres, which differ from VASP's, its magnetic atoms nearest the interface have 2.2 to 2.3 µB on Cr, against 2.1 µB on Cr at the bare face; inside the slab they have 2.4 µB on Cr and 2.4 µB on Co", "with spins started as in the bulk, the joined cell has 84.0 µB, and its parts 84.0"], "moments_of_the_structures_atoms_bohr_magnetons": [-0.11, 2.1, 0.07, -2.38, -2.25, 2.28, 2.28, -0.05, -0.04, -0.05, -0.04, -0.06, -0.01, 2.32, 2.37, -0.01, -0.05, -2.36, -2.37, 2.38, 2.38, -0.04, -0.03, -0.04, -0.03, -0.03, -0.03, 2.42, 2.4, -0.03, -0.03, -2.38, -2.38, 2.41, 2.41, -0.03, -0.03, -0.03, -0.03, -0.03, -0.03, 2.41, 2.41, -0.03, -0.03, -2.38, -2.38, 2.41, 2.41, -0.03, -0.03, -0.03, -0.03, -0.03, -0.03, 2.41, 2.41, -0.03, -0.03, -2.38, -2.38, 2.41, 2.41, -0.03, -0.03, -0.03, -0.03, -0.03, -0.03, 2.41, 2.4, -0.04, -0.02, -2.38, -2.38, 2.38, 2.37, -0.05, -0.03, -0.04, -0.03, -0.04, -0.03, 2.38, 2.36, -0.03, -0.05, -2.27, -2.31, 2.38, 2.4, -0.06, -0.06, -0.07, -0.05, 0.03, 2.25, -0.07, -0.11, 2.1, 0.07, -2.38, -2.25, 2.28, 2.28, -0.05, -0.04, -0.05, -0.04, -0.06, -0.01, 2.32, 2.37, -0.01, -0.05, -2.36, -2.37, 2.38, 2.38, -0.04, -0.03, -0.04, -0.03, -0.03, -0.03, 2.42, 2.4, -0.03, -0.03, -2.38, -2.38, 2.41, 2.41, -0.03, -0.03, -0.03, -0.03, -0.03, -0.03, 2.41, 2.41, -0.03, -0.03, -2.38, -2.38, 2.41, 2.41, -0.03, -0.03, -0.03, -0.03, -0.03, -0.03, 2.41, 2.41, -0.03, -0.03, -2.38, -2.38, 2.41, 2.41, -0.03, -0.03, -0.03, -0.03, -0.03, -0.03, 2.4, 2.38, -0.04, -0.02, -2.39, -2.39, 2.39, 2.39, -0.05, -0.03, -0.04, -0.03, -0.03, -0.02, 2.33, 2.32, -0.04, -0.05, -2.29, -2.3, 2.32, 2.37, -0.06, -0.04, -0.06, -0.04, 0.02, 2.26, -0.09, -0.0, -0.0, -0.0, -0.0, 0.0, 0.0, -0.0, -0.0, -0.0, 0.0, 0.0, 0.0, -0.0, -0.0, -0.0, -0.0, -0.0, -0.0, 0.0, -0.0, 0.0, -0.0, -0.0, -0.0, -0.0, -0.0, -0.0, -0.0, -0.0, 0.0, -0.0, 0.0, -0.0, 0.0, -0.0, -0.0, -0.0, -0.0, 0.0, 0.0, -0.0, -0.0, -0.0, -0.0, 0.0, 0.0, -0.0, -0.0, -0.0, -0.0, 0.0, 0.0, -0.0, -0.0, -0.0, -0.0, -0.0, -0.0, 0.0, 0.0, -0.0, 0.0, -0.0, -0.0, -0.0, -0.0, -0.0, -0.0, -0.0, 0.0, -0.0, 0.0, -0.0, 0.0, -0.0, -0.0, -0.0, -0.0, -0.0, 0.0, -0.0, -0.0, -0.0, -0.0, 0.0, 0.0, 0.0, -0.0, -0.0, -0.01, -0.0, 0.0, -0.06, 0.0, -0.03, -0.04, 0.0, -0.05, 0.0, 0.0], "structure": {"cell_A": [[5.871, 8.302, 0.0], [-5.871, 8.302, 0.0], [0.0, 0.0, 56.0]], "symbols": "O Cr O Co Co Cr Cr O O O O O O Cr Cr O O Co Co Cr Cr O O O O O O Cr Cr O O Co Co Cr Cr O O O O O O Cr Cr O O Co Co Cr Cr O O O O O O Cr Cr O O Co Co Cr Cr O O O O O O Cr Cr O O Co Co Cr Cr O O O O O O Cr Cr O O Co Co Cr Cr O O O O O Cr O O Cr O Co Co Cr Cr O O O O O O Cr Cr O O Co Co Cr Cr O O O O O O Cr Cr O O Co Co Cr Cr O O O O O O Cr Cr O O Co Co Cr Cr O O O O O O Cr Cr O O Co Co Cr Cr O O O O O O Cr Cr O O Co Co Cr Cr O O O O O O Cr Cr O O Co Co Cr Cr O O O O O Cr O P Mg Mg Mg P P Mg Mg Mg P Mg Mg P Mg P P Mg P Mg Mg P Mg Mg Mg P P Mg Mg Mg P Mg Mg P Mg P P Mg P Mg Mg P Mg Mg Mg P P Mg Mg Mg P Mg Mg P Mg P P Mg P Mg Mg P Mg Mg Mg P P Mg Mg Mg P Mg Mg P Mg P P Mg P Mg Mg P Mg Mg Mg P P Mg Mg Mg P Mg Mg P Mg P P Mg P Mg Mg", "substrate_atoms": 196, "positions_from_the_learned_potential_A": [[-2.92, 9.01, 7.29], [2.94, 7.32, 7.72], [2.94, 5.43, 7.68], [-2.93, 10.32, 8.69], [-0.0, 16.4, 9.3], [1.6, 5.07, 9.08], [-1.6, 13.37, 9.08], [4.33, 7.07, 9.05], [-1.42, 11.54, 9.01], [1.55, 7.08, 9.05], [1.42, 3.24, 9.01], [2.93, 5.31, 10.45], [0.0, 5.11, 10.19], [0.0, 3.06, 10.27], [2.93, 7.27, 10.54], [-2.94, 9.21, 10.57], [0.0, 1.13, 10.59], [-0.0, 6.18, 11.9], [-2.94, 12.36, 11.98], [-1.48, 9.38, 11.93], [-4.39, 9.37, 11.93], [1.31, 3.02, 11.91], [1.57, 7.36, 11.94], [-1.31, 11.32, 11.91], [4.3, 7.36, 11.94], [0.0, 1.13, 13.26], [-2.94, 9.25, 13.26], [2.94, 7.26, 13.39], [0.0, 3.11, 13.39], [0.0, 5.1, 13.52], [2.94, 5.28, 13.52], [-2.94, 10.38, 14.86], [0.0, 0.0, 14.86], [1.47, 5.19, 14.86], [-1.47, 13.49, 14.86], [4.27, 7.17, 14.86], [-1.34, 11.51, 14.86], [1.6, 7.17, 14.86], [1.34, 3.2, 14.86], [2.94, 5.28, 16.2], [0.0, 5.1, 16.2], [0.0, 3.11, 16.33], [2.94, 7.26, 16.33], [-2.94, 9.25, 16.45], [-0.0, 1.13, 16.45], [0.0, 6.23, 17.79], [2.94, 4.15, 17.79], [-1.47, 9.34, 17.79], [-4.4, 9.34, 17.79], [1.34, 3.02, 17.79], [1.6, 7.36, 17.79], [-1.34, 11.32, 17.79], [4.27, 7.36, 17.79], [-0.0, 1.13, 19.13], [-2.94, 9.25, 19.13], [2.94, 7.26, 19.26], [0.0, 3.11, 19.26], [-0.0, 5.1, 19.39], [2.94, 5.28, 19.39], [-2.94, 10.38, 20.73], [0.0, 0.0, 20.73], [1.47, 5.19, 20.73], [-1.47, 13.49, 20.73], [4.27, 7.17, 20.73], [-1.34, 11.51, 20.73], [1.6, 7.17, 20.73], [1.34, 3.2, 20.73], [2.94, 5.28, 22.07], [-0.0, 5.1, 22.07], [0.0, 3.11, 22.2], [2.94, 7.26, 22.2], [-2.94, 9.25, 22.32], [-0.0, 1.13, 22.32], [-0.01, 6.22, 23.66], [-2.93, 12.43, 23.64], [-1.45, 9.35, 23.64], [-4.43, 9.32, 23.63], [1.32, 3.02, 23.75], [1.59, 7.34, 23.62], [-1.31, 11.33, 23.71], [4.28, 7.35, 23.66], [-0.01, 1.13, 25.06], [-2.94, 9.2, 24.9], [2.95, 7.23, 25.04], [-0.08, 3.09, 25.23], [-0.02, 5.13, 25.36], [2.98, 5.24, 25.35], [-3.11, 10.59, 26.14], [5.77, 8.37, 26.73], [1.49, 5.26, 26.53], [-1.45, 13.42, 26.76], [4.23, 7.12, 26.58], [-1.47, 11.47, 26.61], [1.53, 7.26, 26.37], [1.26, 3.36, 26.7], [2.34, 5.8, 28.19], [2.88, 7.61, 27.8], [-3.29, 9.61, 27.9], [2.95, 9.01, 7.29], [-2.93, 7.32, 7.72], [-2.93, 5.43, 7.68], [2.94, 10.32, 8.69], [-0.0, 8.1, 9.3], [1.6, 13.37, 9.08], [-1.6, 5.06, 9.08], [-1.54, 7.07, 9.05], [-1.42, 3.24, 9.01], [-4.32, 7.08, 9.05], [1.42, 11.54, 9.01], [-2.94, 5.31, 10.45], [0.0, 13.42, 10.19], [0.0, 11.36, 10.27], [-2.94, 7.27, 10.54], [2.94, 9.21, 10.57], [0.0, 9.44, 10.59], [-0.0, 14.48, 11.9], [2.94, 12.36, 11.98], [4.39, 9.38, 11.93], [1.48, 9.37, 11.93], [1.31, 11.32, 11.91], [-4.3, 7.36, 11.94], [-1.31, 3.02, 11.91], [-1.58, 7.36, 11.94], [0.0, 9.43, 13.26], [2.94, 9.25, 13.26], [-2.94, 7.26, 13.39], [-0.0, 11.42, 13.39], [0.0, 13.4, 13.52], [-2.94, 5.28, 13.52], [2.94, 10.38, 14.86], [0.0, 8.3, 14.86], [1.47, 13.49, 14.86], [-1.47, 5.19, 14.86], [-1.6, 7.17, 14.86], [-1.34, 3.2, 14.86], [-4.27, 7.17, 14.86], [1.34, 11.51, 14.86], [-2.94, 5.28, 16.2], [0.0, 13.4, 16.2], [-0.0, 11.42, 16.33], [-2.94, 7.26, 16.33], [2.94, 9.25, 16.45], [0.0, 9.43, 16.45], [0.0, 14.53, 17.79], [2.94, 12.45, 17.79], [4.4, 9.34, 17.79], [1.47, 9.34, 17.79], [1.34, 11.32, 17.79], [-4.27, 7.36, 17.79], [-1.34, 3.02, 17.79], [-1.6, 7.36, 17.79], [0.0, 9.43, 19.13], [2.94, 9.25, 19.13], [-2.94, 7.26, 19.26], [-0.0, 11.42, 19.26], [-0.0, 13.4, 19.39], [-2.94, 5.28, 19.39], [2.94, 10.38, 20.73], [0.0, 8.3, 20.73], [1.47, 13.49, 20.73], [-1.47, 5.19, 20.73], [-1.6, 7.17, 20.73], [-1.34, 3.2, 20.73], [-4.27, 7.17, 20.73], [1.34, 11.51, 20.73], [-2.94, 5.28, 22.07], [-0.0, 13.4, 22.07], [-0.0, 11.42, 22.2], [-2.94, 7.26, 22.2], [2.94, 9.25, 22.32], [0.0, 9.43, 22.32], [-0.02, 14.48, 23.69], [2.92, 12.42, 23.66], [4.4, 9.36, 23.65], [1.45, 9.34, 23.66], [1.31, 11.32, 23.72], [-4.3, 7.33, 23.62], [-1.32, 3.03, 23.66], [-1.59, 7.35, 23.64], [-0.01, 9.45, 25.07], [2.94, 9.22, 24.95], [-2.96, 7.21, 25.02], [-0.01, 11.42, 25.28], [-0.05, 13.47, 25.42], [-2.95, 5.28, 25.33], [2.73, 10.45, 26.42], [-0.04, 8.35, 26.71], [1.49, 13.58, 26.61], [-1.47, 5.09, 26.64], [-1.65, 7.11, 26.49], [-1.52, 3.2, 26.47], [-4.35, 7.3, 26.44], [1.32, 11.71, 26.65], [-3.52, 6.03, 28.33], [-2.9, 7.81, 27.75], [2.52, 9.36, 28.05], [2.37, 10.52, 48.71], [-4.54, 8.79, 48.3], [0.55, 4.5, 48.37], [3.57, 8.42, 48.32], [1.84, 6.63, 48.43], [-3.81, 6.53, 48.49], [-2.39, 13.19, 47.91], [0.68, 8.9, 48.03], [1.25, 12.57, 48.15], [-3.59, 11.02, 48.25], [-2.22, 6.53, 46.61], [3.55, 10.85, 46.51], [5.26, 8.83, 46.51], [-1.95, 10.59, 46.32], [-0.59, 12.72, 46.28], [-0.71, 4.52, 46.23], [0.62, 14.96, 46.32], [-0.69, 8.48, 46.01], [0.93, 6.47, 46.01], [0.86, 2.56, 46.0], [-3.62, 6.4, 44.32], [-2.23, 13.01, 44.25], [4.05, 8.59, 44.27], [0.89, 12.54, 44.18], [2.58, 10.72, 44.12], [-3.36, 10.74, 44.11], [0.86, 8.94, 44.0], [-1.89, 4.59, 43.96], [-2.29, 8.45, 43.96], [2.28, 6.76, 43.91], [0.85, 2.36, 42.25], [0.97, 15.01, 42.2], [-0.64, 12.99, 42.2], [0.56, 6.44, 42.02], [5.2, 8.65, 41.98], [-0.67, 8.65, 41.98], [-1.9, 10.87, 41.94], [-0.69, 4.32, 41.76], [3.56, 10.6, 41.76], [3.68, 6.65, 41.71], [-3.6, 10.54, 40.05], [0.92, 8.86, 39.98], [0.51, 12.74, 39.98], [-2.19, 8.38, 39.94], [-3.9, 6.58, 39.84], [2.01, 6.58, 39.84], [-2.2, 4.77, 39.74], [-5.35, 8.71, 39.71], [0.92, 4.29, 39.7], [2.27, 10.91, 39.63], [3.69, 6.51, 37.97], [-2.31, 10.86, 37.92], [-0.7, 8.83, 37.91], [3.97, 10.6, 37.74], [-0.67, 4.5, 37.7], [-0.67, 12.81, 37.7], [0.56, 6.71, 37.65], [5.23, 8.48, 37.48], [0.97, 14.75, 37.48], [0.85, 10.8, 37.42], [2.27, 6.4, 35.77], [-2.26, 4.71, 35.69], [-1.86, 8.59, 35.69], [0.86, 4.23, 35.66], [-3.31, 10.73, 35.56], [2.52, 10.73, 35.56], [-5.01, 8.93, 35.46], [-1.85, 12.87, 35.42], [3.62, 8.45, 35.42], [-3.61, 6.76, 35.34], [0.85, 10.7, 33.66], [0.92, 6.75, 33.71], [-0.65, 4.68, 33.65], [0.51, 14.73, 33.51], [-0.68, 8.7, 33.44], [5.22, 8.68, 33.39], [3.96, 10.86, 33.36], [-0.74, 12.62, 33.15], [-2.36, 10.62, 33.12], [-2.17, 6.67, 33.22], [2.34, 10.54, 31.44], [-4.87, 8.91, 31.35], [0.58, 4.3, 31.48], [3.73, 8.34, 31.32], [1.97, 6.59, 31.47], [-3.88, 6.56, 31.49], [-2.24, 13.08, 31.02], [0.54, 8.75, 31.17], [0.9, 12.55, 31.09], [-3.54, 10.92, 30.93], [-2.2, 6.09, 29.82], [3.58, 10.58, 29.16], [5.36, 8.72, 29.18], [-1.63, 10.65, 28.57], [-0.69, 12.96, 29.07], [-0.71, 4.37, 29.0], [0.7, 14.89, 29.32], [-0.72, 8.3, 29.02], [0.82, 6.29, 29.3], [1.05, 2.46, 28.55]], "relaxed_positions_A": [[-2.92, 9.01, 7.29], [2.94, 7.32, 7.72], [2.94, 5.43, 7.68], [-2.93, 10.32, 8.69], [-0.0, 16.4, 9.3], [1.6, 5.07, 9.08], [-1.6, 13.37, 9.08], [4.33, 7.07, 9.05], [-1.42, 11.54, 9.01], [1.55, 7.08, 9.05], [1.42, 3.24, 9.01], [2.93, 5.31, 10.45], [0.0, 5.11, 10.19], [0.0, 3.06, 10.27], [2.93, 7.27, 10.54], [-2.94, 9.21, 10.57], [0.0, 1.13, 10.59], [-0.0, 6.18, 11.9], [-2.94, 12.36, 11.98], [-1.48, 9.38, 11.93], [-4.39, 9.37, 11.93], [1.31, 3.02, 11.91], [1.57, 7.36, 11.94], [-1.31, 11.32, 11.91], [4.3, 7.36, 11.94], [0.0, 1.13, 13.26], [-2.94, 9.25, 13.26], [2.94, 7.26, 13.39], [0.0, 3.11, 13.39], [0.0, 5.1, 13.52], [2.94, 5.28, 13.52], [-2.94, 10.38, 14.86], [0.0, 0.0, 14.86], [1.47, 5.19, 14.86], [-1.47, 13.49, 14.86], [4.27, 7.17, 14.86], [-1.34, 11.51, 14.86], [1.6, 7.17, 14.86], [1.34, 3.2, 14.86], [2.94, 5.28, 16.2], [0.0, 5.1, 16.2], [0.0, 3.11, 16.33], [2.94, 7.26, 16.33], [-2.94, 9.25, 16.45], [0.0, 1.13, 16.45], [0.0, 6.23, 17.79], [2.94, 4.15, 17.79], [-1.47, 9.34, 17.79], [-4.4, 9.34, 17.79], [1.34, 3.02, 17.79], [1.6, 7.36, 17.79], [-1.34, 11.32, 17.79], [4.27, 7.36, 17.79], [0.0, 1.13, 19.13], [-2.94, 9.25, 19.13], [2.94, 7.26, 19.26], [0.0, 3.11, 19.26], [0.0, 5.1, 19.39], [2.94, 5.28, 19.39], [-2.94, 10.38, 20.73], [0.0, 0.0, 20.73], [1.47, 5.19, 20.73], [-1.47, 13.49, 20.73], [4.27, 7.17, 20.73], [-1.34, 11.51, 20.73], [1.6, 7.17, 20.73], [1.34, 3.2, 20.73], [2.94, 5.28, 22.07], [0.0, 5.1, 22.07], [0.0, 3.11, 22.2], [2.94, 7.26, 22.2], [-2.94, 9.25, 22.32], [0.0, 1.13, 22.32], [-0.03, 6.2, 23.7], [-2.96, 12.45, 23.67], [-1.46, 9.33, 23.65], [-4.43, 9.34, 23.64], [1.3, 3.03, 23.7], [1.57, 7.34, 23.65], [-1.36, 11.32, 23.66], [4.26, 7.34, 23.66], [-0.03, 1.14, 25.03], [-2.95, 9.19, 24.9], [2.91, 7.24, 25.1], [-0.11, 3.12, 25.21], [-0.14, 5.1, 25.35], [2.86, 5.26, 25.33], [-3.08, 10.55, 26.18], [5.81, 8.35, 26.65], [1.39, 5.22, 26.61], [-1.58, 13.45, 26.75], [4.28, 7.14, 26.51], [-1.48, 11.5, 26.59], [1.59, 7.23, 26.58], [1.27, 3.28, 26.62], [2.76, 5.6, 28.05], [3.19, 7.7, 27.93], [-3.12, 9.66, 27.92], [2.95, 9.01, 7.29], [-2.93, 7.32, 7.72], [-2.93, 5.43, 7.68], [2.94, 10.32, 8.69], [-0.0, 8.1, 9.3], [1.6, 13.37, 9.08], [-1.6, 5.06, 9.08], [-1.54, 7.07, 9.05], [-1.42, 3.24, 9.01], [-4.32, 7.08, 9.05], [1.42, 11.54, 9.01], [-2.94, 5.31, 10.45], [0.0, 13.42, 10.19], [0.0, 11.36, 10.27], [-2.94, 7.27, 10.54], [2.94, 9.21, 10.57], [0.0, 9.44, 10.59], [-0.0, 14.48, 11.9], [2.94, 12.36, 11.98], [4.39, 9.38, 11.93], [1.48, 9.37, 11.93], [1.31, 11.32, 11.91], [-4.3, 7.36, 11.94], [-1.31, 3.02, 11.91], [-1.58, 7.36, 11.94], [0.0, 9.43, 13.26], [2.94, 9.25, 13.26], [-2.94, 7.26, 13.39], [0.0, 11.42, 13.39], [0.0, 13.4, 13.52], [-2.94, 5.28, 13.52], [2.94, 10.38, 14.86], [0.0, 8.3, 14.86], [1.47, 13.49, 14.86], [-1.47, 5.19, 14.86], [-1.6, 7.17, 14.86], [-1.34, 3.2, 14.86], [-4.27, 7.17, 14.86], [1.34, 11.51, 14.86], [-2.94, 5.28, 16.2], [0.0, 13.4, 16.2], [0.0, 11.42, 16.33], [-2.94, 7.26, 16.33], [2.94, 9.25, 16.45], [0.0, 9.43, 16.45], [0.0, 14.53, 17.79], [2.94, 12.45, 17.79], [4.4, 9.34, 17.79], [1.47, 9.34, 17.79], [1.34, 11.32, 17.79], [-4.27, 7.36, 17.79], [-1.34, 3.02, 17.79], [-1.6, 7.36, 17.79], [0.0, 9.43, 19.13], [2.94, 9.25, 19.13], [-2.94, 7.26, 19.26], [0.0, 11.42, 19.26], [0.0, 13.4, 19.39], [-2.94, 5.28, 19.39], [2.94, 10.38, 20.73], [0.0, 8.3, 20.73], [1.47, 13.49, 20.73], [-1.47, 5.19, 20.73], [-1.6, 7.17, 20.73], [-1.34, 3.2, 20.73], [-4.27, 7.17, 20.73], [1.34, 11.51, 20.73], [-2.94, 5.28, 22.07], [0.0, 13.4, 22.07], [0.0, 11.42, 22.2], [-2.94, 7.26, 22.2], [2.94, 9.25, 22.32], [0.0, 9.43, 22.32], [-0.03, 14.48, 23.72], [2.9, 12.44, 23.69], [4.39, 9.33, 23.66], [1.45, 9.34, 23.66], [1.3, 11.33, 23.69], [-4.32, 7.35, 23.62], [-1.36, 3.01, 23.65], [-1.62, 7.33, 23.64], [-0.02, 9.44, 25.03], [2.92, 9.21, 24.95], [-3.0, 7.23, 25.06], [-0.05, 11.44, 25.21], [-0.1, 13.42, 25.4], [-3.05, 5.3, 25.31], [2.73, 10.45, 26.42], [0.0, 8.29, 26.64], [1.39, 13.52, 26.67], [-1.61, 5.15, 26.68], [-1.61, 7.16, 26.41], [-1.57, 3.24, 26.49], [-4.31, 7.32, 26.58], [1.31, 11.64, 26.52], [-3.05, 5.8, 28.09], [-2.72, 7.85, 27.76], [2.69, 9.44, 28.03], [2.53, 10.56, 48.64], [-4.37, 8.83, 48.24], [0.71, 4.55, 48.31], [3.73, 8.46, 48.25], [2.0, 6.67, 48.37], [-3.64, 6.57, 48.42], [-2.22, 13.23, 47.85], [0.84, 8.94, 47.97], [1.41, 12.61, 48.08], [-3.42, 11.06, 48.18], [-2.06, 6.57, 46.54], [3.72, 10.89, 46.45], [5.42, 8.87, 46.45], [-1.78, 10.63, 46.26], [-0.43, 12.76, 46.21], [-0.55, 4.57, 46.16], [0.79, 15.0, 46.25], [-0.52, 8.53, 45.94], [1.1, 6.51, 45.94], [1.02, 2.6, 45.93], [-3.46, 6.45, 44.25], [-2.06, 13.05, 44.19], [4.22, 8.63, 44.21], [1.05, 12.58, 44.12], [2.75, 10.76, 44.05], [-3.2, 10.78, 44.05], [1.03, 8.98, 43.94], [-1.72, 4.64, 43.9], [-2.12, 8.49, 43.89], [2.45, 6.8, 43.84], [1.02, 2.4, 42.19], [1.13, 15.06, 42.14], [-0.48, 13.03, 42.13], [0.73, 6.48, 41.96], [5.37, 8.7, 41.91], [-0.5, 8.7, 41.92], [-1.73, 10.91, 41.87], [-0.53, 4.36, 41.7], [3.73, 10.64, 41.69], [3.85, 6.69, 41.64], [-3.43, 10.59, 39.99], [1.08, 8.9, 39.91], [0.68, 12.78, 39.91], [-2.03, 8.42, 39.87], [-3.74, 6.62, 39.77], [2.18, 6.62, 39.77], [-2.03, 4.81, 39.67], [-5.18, 8.76, 39.64], [1.08, 4.33, 39.64], [2.43, 10.95, 39.56], [3.85, 6.56, 37.91], [-2.14, 10.91, 37.85], [-0.53, 8.87, 37.85], [4.14, 10.64, 37.68], [-0.5, 4.55, 37.63], [-0.51, 12.85, 37.63], [0.73, 6.75, 37.59], [5.4, 8.52, 37.42], [1.14, 14.79, 37.41], [1.01, 10.84, 37.36], [2.43, 6.44, 35.7], [-2.09, 4.76, 35.63], [-1.69, 8.63, 35.62], [1.02, 4.28, 35.59], [-3.14, 10.77, 35.49], [2.69, 10.77, 35.49], [-4.85, 8.97, 35.39], [-1.69, 12.92, 35.35], [3.78, 8.49, 35.36], [-3.44, 6.8, 35.28], [1.0, 10.75, 33.61], [1.11, 6.78, 33.62], [-0.47, 4.72, 33.55], [0.68, 14.76, 33.43], [-0.51, 8.73, 33.37], [5.4, 8.72, 33.32], [4.12, 10.91, 33.3], [-0.59, 12.67, 33.05], [-2.2, 10.66, 33.06], [-2.0, 6.71, 33.15], [2.51, 10.6, 31.35], [-4.72, 8.94, 31.29], [0.8, 4.36, 31.39], [3.89, 8.42, 31.28], [2.2, 6.63, 31.35], [-3.68, 6.62, 31.35], [-2.0, 13.12, 30.8], [0.69, 8.78, 31.09], [1.09, 12.61, 31.05], [-3.34, 10.94, 30.83], [-1.92, 6.08, 29.73], [3.79, 10.73, 29.06], [5.4, 8.67, 29.08], [-1.44, 10.66, 28.51], [-0.26, 12.91, 28.88], [-0.34, 4.42, 28.92], [0.99, 14.93, 29.15], [-0.58, 8.28, 28.95], [1.18, 6.33, 29.13], [1.18, 2.42, 28.52]], "largest_force_eV_per_A": 0.289}, "notes_on_the_results": {"warnings": ["Alone, the slab of CoCr₂O₄ has states deep in its gap, as a face that isn't fully reconstructed does. Its bare levels, the dipole and the work may therefore be far from a real surface's, and so may the line-up where the crystals hardly bond.", "Relaxation hadn't settled in the joined cell (0.29 eV/Å)."]}, "run_times": ["structure search with the learned potential PET-MAD and D3 (296 atoms): 975 s on 16 vCPUs (AMD EPYC).", "r²SCAN+rVV10 potentials and edges of a bulk crystal in our DFT code, 2 runs (14 to 40 atoms): 11 to 16 s each on 16 vCPUs (AMD EPYC, Intel Xeon).", "HSE06 band edges of a bulk crystal in our DFT code, 2 runs (14 to 40 atoms): 33 to 53 s each on 16 vCPUs (AMD EPYC, Intel Xeon).", "r²SCAN+rVV10 relaxation of a slab in our DFT code, 6 runs (296 atoms): 3,621 to 4,587 s each on 60 vCPUs (AMD EPYC).", "r²SCAN+rVV10 single point of a slab in our DFT code, 2 runs (296 atoms): 1,453 to 1,922 s each on 60 vCPUs (AMD EPYC).", "r²SCAN+rVV10 relaxation of a slab in our DFT code, 4 runs (100 to 196 atoms): 62 to 3,843 s each on 16 vCPUs (AMD EPYC, Intel Xeon).", "r²SCAN+rVV10 single point of a slab in our DFT code, 3 runs (100 to 196 atoms): 37 to 662 s each on 16 vCPUs (AMD EPYC)."]}